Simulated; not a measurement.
{"formula": "LaPt3P", "space_group": "P4mm", "property": "orbital make-up of the electronic states", "method": {"name": "r²SCAN, with Löwdin's projections of the states", "program": "our DFT code", "known_error": "In our tests on 61 crystals, our DFT code and VASP agreed within 0.05 eV on a centre and 1 point on a share nine times in ten, but another choice of orbitals often changes a share by 10 to 60% of itself, and typically moves a centre by 0.1 eV, or by 0.3 for an early metal's d and 0.7 for a metal's p."}, "notes": ["Our DFT code projects the states on free atoms' orbitals, made orthogonal by Löwdin's method, and our own script averages over energy, so counts and shares are approximate.", "A shell's centre is the mean energy of the middle 80% of its filled states, over all its element's atoms, and its marks are the means around their 10% and 90% points. Its count includes its share of the bonds, so a formally empty shell has one too.", "Energies are from the Fermi level, and states are counted down to −12 eV, or −17 for La 5d and P 3p. A shell may have gaps between its marks, so its centre is a mean and needn't be a level. Weight in a distant band can pull a mark far out, and the centre too.", "Densities of states are of both spins, and are converged to about 5%, except beside narrow peaks and in dips. Those at the Fermi level are averaged over about 0.1 eV, so beside a steep edge they take in its tail.", "The rest of the states lies in shells that aren't named, such as most elements' outer s, or in no orbital, as between the atoms. Most metals' empty p shells aren't projected on, so their neighbours' counts and shares take in part of that weight.", "The d shell of La is wide enough to take in part of the neighbours' states, so its weight in the filled states and at the Fermi level can be too high.", "The f shell of La is empty in the free atom, so its count is mixed in from other states, and its weight in the filled states and at the Fermi level depends much on the projection.", "These states are calculated without spin–orbit coupling, which would split Pt 5d."], "values": {"filled_shells": {"La 5d": {"electrons_per_atom": 2.1, "centre_eV": -3.47, "lower_mark_eV": -7.7, "upper_mark_eV": -0.4}, "La 4f": {"electrons_per_atom": 0.2, "centre_eV": -2.51, "lower_mark_eV": -5.1, "upper_mark_eV": -0.3}, "Pt 5d": {"electrons_per_atom": 8.8, "centre_eV": -3.78, "lower_mark_eV": -6.0, "upper_mark_eV": -1.9}, "P 3p": {"electrons_per_atom": 3.5, "centre_eV": -5.59, "lower_mark_eV": -7.8, "upper_mark_eV": -1.3}}, "states_at_the_fermi_level_per_eV_per_atom": 0.54, "mean_states_per_eV_per_atom_in_ranges_from_the_fermi_level": {"−1.5 to 0 eV": 0.38, "−0.3 to 0 eV": 0.59, "0 to 0.3 eV": 0.6, "0 to 1.5 eV": 0.44}, "shares_at_the_fermi_level_percent": {"Pt 5d": 42, "P 3p": 17, "La 5d": 16, "La 4f": 3, "the rest": 21}, "states_at_the_fermi_level_per_eV_per_atom_of_its_element": {"La 5d": 0.43, "La 4f": 0.095, "Pt 5d": 0.38, "P 3p": 0.48}}, "structure": {"cell": {"a": 4.091, "c": 5.487}, "sites": [["La", "1a", 0, 0, 0], ["Pt", "1b", 0.5, 0.5, 0.1528], ["Pt", "2c", 0.5, 0, 0.5107], ["P", "1b", 0.5, 0.5, 0.7352]], "relaxed_in": "r²SCAN", "starting_structure": "a guess, made by putting other elements into another crystal's structure, and relaxing or resizing it with learned potentials"}, "ground_state": {"method": "r²SCAN", "program": "our DFT code", "energy_above_hull_meV_per_atom": 15, "magnetic_order": "none"}, "notes_on_the_results": {"notes": ["Within 1.5 eV of the Fermi level the density of states, per eV and atom and averaged over about 0.1 eV, is highest (0.67) at −0.30 eV. It stays above half of that from −0.62 to +0.53 eV. Within 1.5 eV of the Fermi level it is lowest (0.20) at −1.10 eV.", "The remaining notes are on the crystal's structure and ground state.", "The crystal lies 15 meV per atom above another structure of this formula, one from our own calculations in space group P4/nmm."]}, "run_times": {"this_property": ["Our DFT code, r²SCAN single point with density of states (5 atoms, 567 k-points, 3,072-point k-mesh for the density of states): 45 s on 4 vCPUs (AMD EPYC)."]}}